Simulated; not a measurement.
{"series": "Interstitials at the coherent twin boundary on (1 1 1) in fcc Cu", "what_changes": "the guest", "about": "These values are gathered from the members' own records, and the series may have further members that aren't given here. A pair of members is compared in the methods that have both. The methods disagree on it if two put it in opposite orders, each by more than any stated margin, and it's otherwise too close to tell if one is within that margin. Signs are counted likewise. A percentage is null where the mean size is within the margin. Agreement between methods doesn't show that they're right.", "quantities": [{"quantity": "the segregation energy on the lowest site found in the fault's own layers, in eV", "methods_and_checks": ["Each energy is against a site far from the fault, and is negative where the fault binds the guest. r²SCAN relaxed a member in the DFT code, with plane waves and PAW, and any other functional is a single point on that structure, scaled to its own volume but for HSE06 and TASK. These segregation energies haven't been checked against measurements."], "members": [{"member": "interstitial H", "r2SCAN": -0.026, "PBEsol": -0.025, "RPBE": -0.019}, {"member": "interstitial He", "r2SCAN": -0.036, "PBEsol": -0.036, "RPBE": -0.031}, {"member": "interstitial B", "r2SCAN": -0.071, "PBEsol": -0.072, "RPBE": -0.057}, {"member": "interstitial C", "r2SCAN": -0.107, "PBEsol": -0.103, "RPBE": -0.086}, {"member": "interstitial N", "r2SCAN": -0.125, "PBEsol": -0.12, "RPBE": -0.102}, {"member": "interstitial O", "r2SCAN": -0.148, "PBEsol": -0.142, "RPBE": -0.121}, {"member": "interstitial F", "r2SCAN": -0.134, "PBEsol": -0.118, "RPBE": -0.096}], "agreement": {"margin": 0.01, "all methods": {"on_each_member's_sign": {"agree": 7, "disagree": 0}, "on_each_pair's_order": {"agree": 18, "disagree": 0, "too_close_to_tell": 3}}, "PBEsol against r2SCAN": {"on_each_member's_sign": {"agree": 7, "disagree": 0}, "on_each_pair's_order": {"agree": 19, "disagree": 0, "too_close_to_tell": 2}, "mean_difference": 0.00443, "mean_absolute_difference_as_percent_of_the_mean_size": 5.1, "mean_absolute_difference_in_changes_between_members_as_percent_of_their_mean_size": 10.9}, "RPBE against r2SCAN": {"on_each_member's_sign": {"agree": 7, "disagree": 0}, "on_each_pair's_order": {"agree": 18, "disagree": 0, "too_close_to_tell": 3}, "mean_difference": 0.0193, "mean_absolute_difference_as_percent_of_the_mean_size": 20.9, "mean_absolute_difference_in_changes_between_members_as_percent_of_their_mean_size": 24.0}}}]}